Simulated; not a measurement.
{"film": "amorphous InGaZnO₄ of low density (4.75 g/cm³)", "defect": "one F in place of an O", "series": "F atoms in place of O in amorphous InGaZnO₄ of low density (4.75 g/cm³), from site to site", "method": "Plane-wave PAW DFT in our DFT code, at the one k-point (¼, ¼, ¼) and at the film's own fixed lattice. r²SCAN found the structures, with the middle of a smooth cutoff at 330 eV in the searches and then at 540 eV. HSE06, DD-PBE0 and HISS are single points at those structures, at 510 eV. DD-PBE0 has 1/ε∞ = 0.337 of exact exchange, by the film's calculated ε∞, and HISS is a double range-separated hybrid. An even number of electrons was relaxed without spin, and then tested for a lower magnetic state in r²SCAN, but not in the hybrids. \"HSE06, relaxed\" is no single point, but has each structure converged again in HSE06. At each charge DFT relaxed starting structures about the site. Where a first round of those gave a form of the wanted sort, with an even number of electrons, a learned potential proposed more. The lowest form of that sort was taken, which needn't be the lowest in the cell. Where hops were searched, it then settled, step by step, into any lower minimum that it reaches with its charge kept, either over less than 0.2 eV or, if that minimum is no hop away, by a way no higher than its lowest hop. The film wasn't annealed about it. At +1 it's the ion F⁻ at the chosen O's site, or within 2.5 Å of it. At −1, r²SCAN searched for a form that traps two further electrons on metals, of which one lies within 4.2 Å of that site or of the ion. Where there is none, or the level (+1/−1) lies over the conduction edge, it's a shallow donor as far as this search shows, and any such trap is at most metastable. Its starts had the ion at or beside its site, so that form and level are for an ion that has had no time to diffuse away. Parting into a neutral vacancy and a distant ion is often lower, and is estimated apart, where both were calculated. That adds the vacancy's formation energy to that of the added ion that is its cell's lowest in r²SCAN, with no interaction or barrier. Charge 0 wasn't searched, since all three traps of one electron that we tested gave it to the band in a larger cell. A hop moves the defect by over 1.5 Å, or changes which anions are bonded to each other. It keeps its charge all the way, and in r²SCAN has a barrier back of at least 0.15 eV. Ways on which the charge leaves for a band weren't aimed at, and don't count. A move of under 2.5 Å counts only if the ion both loses a metal and gains one. Changing places with an O was hardly searched. A hop may only cross the void that it's in, and leaving that can take several times as much, so the lowest doesn't show how mobile it is. Its hops were aimed at places between the film's atoms. Most leave its own site vacant, though an O may move in. Those by way of a second vacancy, which may be far lower, weren't searched. A hop's barrier is r²SCAN's highest saddle over the start, with no zero-point energy or correction for images. Where it has several, those within 0.1 eV of that one were tested too, and some lower ones, as where its prefactor is large. Its rate adds the waiting time over any of them that lengthens the wait by a quarter or more in some method. An untested one may still be the slowest. A rate is along that one way, and counts no time in any minimum but the start. A hop's end may fall further. A single hop may be undone, so these aren't the activation energies of diffusion. Climbing-image nudged elastic bands (NEBs) ran towards the likeliest neighbouring minima. A saddle was sought at each hump, and any that converged was relaxed down both sides, until saddles, or NEBs with no hump, joined the two ends, or a few rounds had run. The lowest hops found are given, with each sort of end in turn. Rates are from harmonic transition-state theory with quantum modes and no thermal expansion, times Skodje and Truhlar's tunnelling factor for a parabolic barrier. A prefactor is one saddle's rate divided by exp(−barrier/kT), so it includes the zero-point energy, which the barrier leaves out. Every method's rate has r²SCAN's prefactor, in which any other mode within 15 cm⁻¹ of zero counts as 15. The modes are the whole cell's, at the lower cutoff. Structures and charges are r²SCAN's. A way that was still unjoined after a few rounds of NEBs was dropped, unless those put it under every joined hop, in which case more were run. In, Ga and Zn count as bonded to O, F or N within 2.65, 2.35 and 2.5 Å, and to Cl within 0.35 more. Two anions are bonded within 2.1 Å, or 2.3 with Cl. A metal's count of O leaves out an added O₂. Its bond to O is broken or made if it passes that length by 0.15 Å on both sides.", "film's_making": "The film is modelled by 8 cubic, periodic and stoichiometric cells of 168 atoms, with no surface and no hydrogen of their own. A learned potential cooled each from a melt, at 10 K/ps from 1,900 to 700 K, in a swollen box that it then released, which left it less dense, with wider voids. r²SCAN relaxed the cells to zero pressure, though a cube keeps a shear stress of about 1 GPa, and aged them: it put a vacancy (neutral, and +2) or a proton at each O, or a hydride beside each metal atom, relaxed, undid that and relaxed again, and kept any form that was over 0.04 eV lower with no O–O or metal–metal bond. A wider search can still find lower ones. A sputtered or ALD film isn't made so, and its structure may differ.", "known_errors": "At 14 sites of seven such defects in two compositions, r²SCAN's search was repeated with about twice the starts and paths. Two, of F and Cl in an O's place, found lower starts and hadn't ended. Of the others' 14 lowest barriers, eight stayed within 0.05 eV, and six fell, by 3 to 23%, so a lower hop is often missed. Converged again in cells four times as large, in r²SCAN at the lower cutoff, 13 barriers moved by 0.06 eV (root mean square; 4% of their mean), and one of them by about 20%. Another, which moves 26 atoms, didn't converge there. At the same structures, 94 r²SCAN barriers, none of them O₂'s, differed in VASP by 0.05 eV (root mean square; 4% of their mean), and the oxide ion's by 9%. Against the RPA at the same structures, 131 barriers of F, Cl, N₂ and the oxide ion differed by 8% in r²SCAN, 4% in HSE06, 5% in DD-PBE0 and 14% in HISS (root mean squares, over their mean of 1.3 eV). These defects' prefactors weren't tested, and nor was the harmonic approximation.", "lab_check": "We know of no measured barrier or rate that is surely this defect's, so these values are unchecked.", "cell": {"atoms": "In24 Ga24 Zn24 O96", "side_Å": 13.77, "film's_density_g/cm³": 4.75}, "site": "cell 5, site 150 (In2Ga), an O that was chosen at random, apart from its cell's others", "charges": [{"charge": "+1", "start": {"it_is": "a fluoride ion", "its_anions": [{"atom": "F", "its_metals_(and_how_many_O_each_has)": "Ga at 1.93 Å (3 O), In at 2.19 Å (4 O), In at 2.33 Å (4 O)", "Bader_charge_e": -0.79}]}, "search": "18 relaxations at neighbouring places, 13 NEBs and 12 saddles, some of which may be the same", "hops": [{"hop": "F moves to another place", "its_move_Å": 4.12, "its_metals": {"kept": "In", "lost": "InGa", "gained": "Ga"}, "from_its_site_at_the_start_and_the_end_Å": [0.2, 4.0], "an_O_ends_within_1_Å_of_where_it_was": false, "saddles_on_the_way": 1, "film's_change": {"furthest_move": "F by 4.12 Å", "move_over_0.5_Å": "1 F, 2 Ga, 5 O, 1 Zn and 1 In", "bonds_broken": "1 Ga–O and 3 Zn–O", "bonds_made": "1 In–O, 1 Ga–O and 1 Zn–O"}, "saddle": {"its_unstable_mode_moves_most": "F", "its_anions": [{"atom": "F", "its_metals_(and_how_many_O_each_has)": "Ga at 1.91 Å (4 O), In at 2.19 Å (4 O)", "Bader_charge_e": -0.78}], "atoms_within_3.5_Å_of_the_moving_F_xyz": "F 0.00 0.00 0.00; Ga 0.62 1.78 -0.29; In 0.09 -0.68 -2.08; O 0.95 1.15 -2.04; O 0.04 2.07 1.47; O -0.70 -2.29 -0.93; O -3.20 -0.84 0.79", "imaginary_wavenumber_cm⁻¹": 92}, "end": {"it_is": "a fluoride ion", "its_anions": [{"atom": "F", "its_metals_(and_how_many_O_each_has)": "Ga at 1.84 Å (3 O), In at 2.49 Å (4 O)", "Bader_charge_e": -0.78}]}, "end_over_the_start_eV": {"r²SCAN": 1.05, "HSE06": 0.99, "DD-PBE0": 1.11, "HISS": 1.16, "HSE06, relaxed": 0.98}, "barrier_eV": {"r²SCAN": 1.3, "HSE06": 1.3, "DD-PBE0": 1.39, "HISS": 1.48, "HSE06, relaxed": 1.3}, "barrier's_range_across_methods": {"eV": 0.18, "percent_of_their_mean": 13}, "zero-point_change_eV": -0.03, "rates": {"100 °C": {"prefactor_THz": 35.0, "log10_of_the_rate_per_second": {"r²SCAN": -4.0, "HSE06": -4.0, "DD-PBE0": -5.2, "HISS": -6.4, "HSE06, relaxed": -4.0}, "range_in_decades": 2.5}, "250 °C": {"prefactor_THz": 33.0, "log10_of_the_rate_per_second": {"r²SCAN": 1.0, "HSE06": 1.0, "DD-PBE0": 0.1, "HISS": -0.7, "HSE06, relaxed": 1.0}, "range_in_decades": 1.8}, "400 °C": {"prefactor_THz": 32.0, "log10_of_the_rate_per_second": {"r²SCAN": 3.8, "HSE06": 3.8, "DD-PBE0": 3.1, "HISS": 2.4, "HSE06, relaxed": 3.8}, "range_in_decades": 1.4}}}], "barriers_of_the_other_hops_that_were_found,_in_r²SCAN_at_the_lower_cutoff_eV": [1.44, 1.6, 2.07, 2.24, 2.58], "notes": ["r²SCAN's search also met a minimum 0.35 eV under the start, with the defect 3.0 Å away and 3 of the atoms moved by over 0.5 Å."]}], "note_on_the_runs": "A run of rough relaxations has up to four, with the time of all and the steps of the longest.", "run_times": ["rough r²SCAN relaxations of a search, in our DFT code, 5 runs (168 atoms): 551 to 2,479 s each on 4 vCPUs (AMD EPYC, Intel Xeon).", "rough r²SCAN bands, with their saddles and descents, in our DFT code, 13 runs (168 atoms): 521 to 5,618 s each on 4 vCPUs (AMD EPYC, Intel Xeon).", "r²SCAN saddle search and single point, in our DFT code (168 atoms): 1,052 s on 8 vCPUs (Intel Xeon).", "single points in HSE06, DD-PBE0, HISS, with the search for lower states, in our DFT code, 2 runs (168 atoms): 42 to 46 s each on one H100.", "HSE06 saddle search and single point, in our DFT code (168 atoms): 48 s on one H100.", "r²SCAN relaxation and single point, in our DFT code (168 atoms): 221 s on 8 vCPUs (AMD EPYC).", "HSE06 relaxation and single point, in our DFT code (168 atoms): 28 s on one H100.", "the whole cell's rough r²SCAN force constants, by finite differences, in our DFT code, 2 runs (168 atoms): 248 to 275 s each on one H100."]}